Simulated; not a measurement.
{"series": "P at the Σ7 (21-30)[0001] symmetric tilt boundary of hcp metals", "what_changes": "the host", "about": "These values are gathered from the members' own records, and the series may have further members that aren't given here. A pair of members is compared in the methods that have both. The methods disagree on it if two put it in opposite orders, each by more than any stated margin, and it's otherwise too close to tell if one is within that margin. Signs are counted likewise. A percentage is null where the mean size is within the margin. Agreement between methods doesn't show that they're right.", "quantities": [{"quantity": "segregation energy, in eV: the guest's lowest form at the boundary less its lowest in the bulk, so negative where it's bound", "methods_and_checks": [{"for": ["Co"], "about": "In our tests on 14 cases in metals, twice the area moved the lowest segregation energy by 0.04 eV on average (6% of the mean size, and at most 0.20 eV), and the change in the work of separation by 0.05 eV on average (5% of the mean size, and at most 0.39 eV). Harder searches on other potentials found a form over 0.05 eV lower, in the bulk or at the boundary, in none of 40 random cases, and on the faces in 1 of 40. This sort missed its lab check, of segregation energies in metals. Differences between guests' enthalpies in one metal were off by 0.43 eV, or 139% of their measured size. The median of three of our higher-energy boundaries stood for a polycrystal. Ours is the lowest site's energy at 0 K, while a measurement is made hot, and averages over many sites."}, {"for": ["Ru"], "about": "r²SCAN relaxations, from a learned potential's search, with the other methods as single points on those structures, scaled to their own lattices. They're at 0 K, with one guest in a small periodic cell. In our tests on 14 cases in metals, twice the area moved the lowest segregation energy by 0.04 eV on average (6% of the mean size, and at most 0.20 eV), and the change in the work of separation by 0.05 eV on average (5% of the mean size, and at most 0.39 eV). Harder searches on other potentials found a form over 0.05 eV lower, in the bulk or at the boundary, in none of 40 random cases, and on the faces in 1 of 40. This sort missed its lab check, of segregation energies in metals. Differences between guests' enthalpies in one metal were off by 0.43 eV, or 139% of their measured size. The median of three of our higher-energy boundaries stood for a polycrystal. Ours is the lowest site's energy at 0 K, while a measurement is made hot, and averages over many sites."}], "members": [{"member": "Co"}, {"member": "Ru", "r²SCAN": -2.17, "PBEsol": -2.19, "RPBE": -2.04}]}, {"quantity": "change in the ideal work of separation, in eV for each guest, when the boundary is parted into two free faces, with the guest in its lowest form on or just under either face", "methods_and_checks": [{"for": ["Co"], "about": "In our tests on 14 cases in metals, twice the area moved the lowest segregation energy by 0.04 eV on average (6% of the mean size, and at most 0.20 eV), and the change in the work of separation by 0.05 eV on average (5% of the mean size, and at most 0.39 eV). Harder searches on other potentials found a form over 0.05 eV lower, in the bulk or at the boundary, in none of 40 random cases, and on the faces in 1 of 40. This sort passed its lab check, of the sign of a guest's effect on cohesion in metals. Most of those measurements are loose, and the size of the change is unchecked."}, {"for": ["Ru"], "about": "r²SCAN relaxations, from a learned potential's search, with the other methods as single points on those structures, scaled to their own lattices. They're at 0 K, with one guest in a small periodic cell. In our tests on 14 cases in metals, twice the area moved the lowest segregation energy by 0.04 eV on average (6% of the mean size, and at most 0.20 eV), and the change in the work of separation by 0.05 eV on average (5% of the mean size, and at most 0.39 eV). Harder searches on other potentials found a form over 0.05 eV lower, in the bulk or at the boundary, in none of 40 random cases, and on the faces in 1 of 40. This sort passed its lab check, of the sign of a guest's effect on cohesion in metals. Most of those measurements are loose, and the size of the change is unchecked."}], "members": [{"member": "Co"}, {"member": "Ru", "note": "In r²SCAN, PBEsol and RPBE, on the faces, the cell without the guest is magnetic, which may be an artefact.", "r²SCAN": -1.08, "PBEsol": -1.02, "RPBE": -1.12}]}]}